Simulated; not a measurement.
{"material": "I4mm BaSrTi₂O₆(100) [perovskite (110)] on F-43m BP(110)", "family": "junctions of semiconductors and insulators", "design": {"substrate": "BP", "film": "BaSrTi2O6", "fit": 1}, "method": "One abrupt interface between two stoichiometric slabs in vacuum, at 0 K, with the film strained to the substrate. Indices are on the axes of each space group's standard setting. Each crystal was relaxed beforehand in r²SCAN+rVV10 in VASP. The learned potential PET-MAD ranked its faces and endings, and with D3 chose the arrangement, and but for magnetic metals and some other magnets set the film's thinning and inner displacements and each slab's far face, which DFT holds as they are. r²SCAN+rVV10 in our DFT code (PAW, 480 eV, dipole correction) relaxed up to 6 Å on each side of the interface, and the same atoms of each slab alone, for up to three pairs of endings. The values are those of the pair with the highest work of separation less the cost of its two cuts, which is the potential's less what the bare slabs gain in DFT. Band edges are those of the unstrained bulk crystals in HSE06, plus any spin–orbit shift from r²SCAN in VASP, lined up by the atoms' potentials in each slab's middle, and followed to the interface along any field there.", "check_against_measurements": {"summary": "The valence offsets were compared with published measurements on 103 pairs, whatever face was measured, and the conduction offsets on 40, many of them derived from measured gaps. They were 0.91 and 0.93 eV off (root mean square). Half of the valence offsets were within 0.38 eV, but 19 missed by over 1 eV, and the worst by 3.9 eV. Sorted afterwards, those with a face that is said to be made neutral by a partly filled plane, or with a warning of a field, did no better than predicting no change, and those with a gap of over 6 eV were about 1.2 eV off. The work and the dipole are unchecked. About a fifth of the library was added after this comparison: most of its magnets, ordered alloys and semimetals, every crystal of over 24 atoms, and those with Pr, Nd or a noble gas.", "properties": {"valence offset": {"bar": "missed, with a mean error in a change of 0.92 eV, against a bar of 0.35 and 1.76 for predicting no change", "least_change_taken_as_resolved": "0.95 eV"}, "conduction offset": {"bar": "missed, with a mean error in a change of 0.70 eV, against a bar of 0.35 and 1.42 for predicting no change", "least_change_taken_as_resolved": "0.95 eV"}}}, "known_limit": "Our DFT code often warns that a k-mesh, which is shifted off Γ, lacks the crystal's symmetry. For 107 bulk crystals with that warning, the HSE06 gaps were within 0.1 eV of VASP's. Its effect on the slabs is untested.", "warnings": ["BaSrTi₂O₆ is a small ordered cell, which stands for a crystal whose mixed atoms are usually disordered. Its gap and band edges may differ from a random one's by a few tenths of an eV.", "Nothing tests how far the two crystals would react in time, or whether this interface could be grown. Other faces, endings or oxygen contents can give very different values."], "caution": "Some of these results are doubtful; see the notes after them.", "substrate": {"formula": "BP", "space_group": "F-43m", "lattice_lengths_A": [4.527, 4.527, 4.527], "face": "(110)", "cells_in_the_ending": 1, "outer_planes_before_relaxing": "BP, BP at 1.6 Å", "on_the_relaxed_bare_face": "each element's outermost atom lies at a depth of 0.0 Å for P and 0.5 Å for B", "hse06_gap_eV": 1.95, "r2scan_rvv10_gap_without_spin_orbit_coupling_eV": 1.38, "spin_orbit_coupling_included": false, "bare_ionisation_energy_eV": 6.09, "bare_electron_affinity_eV": 4.14}, "film": {"formula": "BaSrTi2O6", "space_group": "I4mm", "lattice_lengths_A": [5.577, 5.577, 7.928], "face": "(100)", "cells_in_the_ending": 1, "outer_planes_before_relaxing": "O₂, BaSrTi₂O₂ at 1.4 Å, O₄ at 2.8 Å (the cut goes through a plane of O₄, and leaves it partly filled, with O₂)", "on_the_relaxed_bare_face": "each element's outermost atom lies at a depth of 0.0 Å for O, 0.9 Å for Ba, 1.2 Å for Ti and 1.2 Å for Sr", "note": "The lattice lengths are the unstrained crystal's, and the bare levels the strained film's.", "hse06_gap_eV": 3.31, "r2scan_rvv10_gap_without_spin_orbit_coupling_eV": 2.23, "spin_orbit_coupling_included": true, "bare_ionisation_energy_eV": 6.73, "bare_electron_affinity_eV": 3.43}, "fit": "1 cell of BaSrTi₂O₆(100) on 3 of BP(110), with [010] along [1-1-2], in 43.5 Å² and 154 atoms; the film is strained by −0.6% and −1.1% in the plane and +0.9% along its normal", "values": {"valence_offset_eV": -2.5, "conduction_offset_eV": -1.14, "work_of_separation_J_per_m2": 1.71, "shortest_distance_across_A": 1.46, "interface_dipole_eV": -1.86, "alignment": "staggered (type II), with the lower conduction edge in BaSrTi₂O₆ and the higher valence edge in BP"}, "standard_errors": {"valence_offset_eV": 0.2, "conduction_offset_eV": 0.2, "interface_dipole_eV": 0.2}, "definitions": {"valence_offset_eV": "The film's valence edge less the substrate's.", "conduction_offset_eV": "The film's conduction edge less the substrate's.", "work_of_separation_J_per_m2": "The energy to part the interface into two relaxed slabs, with the film still strained.", "shortest_distance_across_A": "The shortest distance between an atom of the substrate and one of the film.", "interface_dipole_eV": "How far joining raises the film's levels against the substrate's, from where a common vacuum level puts them.", "standard_errors": "Rough allowances for tied endings, a field in a slab, charge in r²SCAN's bands or a semimetal's gap on the k-mesh. They aren't statistical, and leave out the method's own error."}, "search": ["the learned potential PET-MAD, with D3's dispersion, relaxed 32 placings, and has a work of separation of 1.81 J/m² for this one", "BP ends, before relaxing and in one cell of its face, in BP, BP at 1.6 Å", "BaSrTi₂O₆ ends, before relaxing and in one cell of its face, in O₂, BaSrTi₂O₂ at 1.4 Å, O₄ at 2.8 Å (the cut goes through a plane of O₄, and leaves it partly filled, with O₂)", "BaSrTi₂O₆'s indices are on its ordered cell's axes, and its (100) is the (110) face of its parent perovskite"], "other_endings": [], "bonding": "shortest distance across 1.46 Å (O–B, the film's atom first); contacts within 1.17 times their covalent radii and 0.7 Å of both atoms' shortest: O–B 4.6 per nm² at 1.46 Å, Ti–P 4.6 per nm² at 2.78–2.80 Å, Ba–P 2.3 per nm² at 2.88 Å, Sr–P 2.3 per nm² at 3.18 Å", "structure": {"cell_A": [[3.201, 4.527, 0.0], [-6.402, 4.527, 0.0], [0.0, 0.0, 56.0]], "symbols": "B P B P B P B P B P B P B P B P B P B P B P B P B P B P B P B P B P B P B P B P B P B P B P B P B P B P B P B P B P B P B P B P B P B P B P B P B P B P B P B P B P B P O O Ba Sr Ti Ti O O O O O O Ba Sr Ti Ti O O O O O O Ba Sr Ti Ti O O O O O O Ba Sr Ti Ti O O O O O O Ba Sr Ti Ti O O O O O O Ba Sr Ti Ti O O O O O O Ba Sr Ti Ti O O O O", "substrate_atoms": 84, "positions_from_the_learned_potential_A": [[-1.6, 6.56, 7.73], [-3.2, 5.61, 7.26], [-3.2, 4.53, 8.98], [-4.8, 3.43, 9.0], [-1.6, 6.79, 10.61], [-3.2, 5.66, 10.6], [-3.2, 4.53, 12.2], [-1.6, 7.92, 12.2], [-1.6, 6.79, 13.8], [-3.2, 5.66, 13.8], [-3.2, 4.53, 15.41], [-4.8, 3.4, 15.41], [-1.6, 6.79, 17.01], [-3.2, 5.66, 17.01], [-3.2, 4.53, 18.61], [-4.8, 3.4, 18.61], [-1.6, 6.79, 20.21], [-3.2, 5.66, 20.21], [-3.2, 4.53, 21.81], [-4.8, 3.4, 21.81], [-1.6, 6.79, 23.38], [-3.2, 5.66, 23.4], [-3.21, 4.53, 24.99], [-1.6, 7.92, 24.94], [-1.58, 6.75, 26.48], [-3.2, 5.72, 26.59], [-3.17, 4.3, 27.83], [-4.79, 3.44, 27.92], [-4.8, 6.56, 7.73], [0.0, 1.09, 7.26], [0.0, 0.0, 8.98], [1.6, 3.43, 9.0], [-4.8, 6.79, 10.61], [0.0, 1.13, 10.6], [0.0, 0.0, 12.2], [1.6, 3.4, 12.2], [1.6, 2.26, 13.8], [-0.0, 1.13, 13.8], [0.0, 0.0, 15.41], [1.6, 3.4, 15.41], [1.6, 2.26, 17.01], [-0.0, 1.13, 17.01], [0.0, 0.0, 18.61], [1.6, 3.4, 18.61], [1.6, 2.26, 20.21], [-0.0, 1.13, 20.21], [0.0, 0.0, 21.81], [1.6, 3.4, 21.81], [1.6, 2.27, 23.42], [0.0, 1.14, 23.42], [0.01, 0.02, 25.03], [1.61, 3.41, 25.04], [1.6, 2.33, 26.69], [0.01, 1.18, 26.64], [-6.32, 4.6, 28.27], [1.64, 3.42, 28.39], [-1.6, 2.03, 7.73], [0.0, 5.61, 7.26], [0.0, 4.53, 8.98], [-1.6, 3.43, 9.0], [-1.6, 2.26, 10.61], [0.0, 5.66, 10.6], [-0.0, 4.53, 12.2], [-1.6, 3.4, 12.2], [-1.6, 2.26, 13.8], [-0.0, 5.66, 13.8], [-0.0, 4.53, 15.41], [-1.6, 3.4, 15.41], [-1.6, 2.26, 17.01], [-0.0, 5.66, 17.01], [-0.0, 4.53, 18.61], [-1.6, 3.4, 18.61], [-1.6, 2.26, 20.21], [-0.0, 5.66, 20.21], [-0.0, 4.53, 21.81], [-1.6, 3.4, 21.81], [-1.61, 2.26, 23.41], [-0.0, 5.65, 23.41], [-0.01, 4.5, 25.02], [-1.62, 3.38, 25.02], [-1.63, 2.22, 26.61], [-0.01, 5.61, 26.62], [-0.12, 4.53, 28.31], [-1.65, 3.29, 28.25], [2.36, 3.35, 48.72], [-2.43, 2.92, 48.74], [-1.64, 7.63, 47.82], [1.56, 5.39, 47.54], [-1.78, 4.04, 47.55], [-4.71, 6.74, 47.56], [-3.24, 5.38, 47.7], [-0.05, 3.07, 47.55], [-2.46, 3.23, 46.07], [-0.74, 5.49, 46.36], [-4.06, 7.51, 46.06], [-5.71, 5.23, 46.33], [-0.05, 3.12, 44.78], [-3.27, 5.39, 44.78], [-3.21, 8.84, 44.84], [-0.11, 6.51, 44.82], [1.56, 5.35, 44.83], [-1.66, 7.59, 44.8], [-4.06, 7.6, 43.39], [-5.65, 5.34, 43.42], [-2.46, 3.07, 43.41], [-0.85, 5.34, 43.39], [-1.65, 7.66, 42.01], [1.55, 5.42, 42.01], [-1.65, 4.32, 42.02], [-4.85, 6.58, 42.02], [-3.24, 5.33, 41.99], [-0.06, 3.05, 42.0], [-2.46, 3.08, 40.58], [-0.85, 5.34, 40.6], [-4.06, 7.6, 40.6], [-5.65, 5.34, 40.57], [-0.05, 3.13, 39.2], [-3.25, 5.42, 39.2], [-3.25, 8.84, 39.2], [-0.05, 6.58, 39.2], [1.56, 5.33, 39.18], [-1.66, 7.58, 39.18], [-4.06, 7.6, 37.76], [-5.65, 5.34, 37.79], [-2.46, 3.07, 37.78], [-0.85, 5.34, 37.76], [-1.65, 7.66, 36.38], [1.55, 5.42, 36.39], [-1.65, 4.32, 36.39], [-4.85, 6.58, 36.39], [-3.24, 5.33, 36.36], [-0.06, 3.05, 36.37], [-2.45, 3.11, 34.91], [-0.82, 5.36, 34.98], [-4.07, 7.58, 34.92], [-5.68, 5.32, 34.95], [-0.04, 3.11, 33.59], [-3.28, 5.41, 33.58], [-3.24, 8.79, 33.58], [-0.05, 6.55, 33.61], [1.55, 5.35, 33.52], [-1.67, 7.58, 33.58], [-4.04, 7.62, 31.99], [-5.57, 5.32, 32.21], [-2.52, 3.05, 32.06], [-0.93, 5.34, 32.2], [-1.67, 7.61, 30.81], [1.55, 5.41, 30.89], [-1.64, 4.34, 30.82], [1.37, 1.96, 30.72], [-3.22, 5.31, 30.6], [-0.1, 3.0, 30.93], [-0.46, 5.27, 29.52], [0.41, 0.76, 29.5]], "relaxed_positions_A": [[-1.6, 6.56, 7.73], [-3.2, 5.61, 7.26], [-3.2, 4.53, 8.98], [-4.8, 3.43, 9.0], [-1.6, 6.79, 10.61], [-3.2, 5.66, 10.6], [-3.2, 4.53, 12.2], [-1.6, 7.92, 12.2], [-1.6, 6.79, 13.8], [-3.2, 5.66, 13.8], [-3.2, 4.53, 15.41], [-4.8, 3.4, 15.41], [-1.6, 6.79, 17.01], [-3.2, 5.66, 17.01], [-3.2, 4.53, 18.61], [-4.8, 3.4, 18.61], [-1.6, 6.79, 20.21], [-3.2, 5.66, 20.21], [-3.2, 4.53, 21.81], [-4.8, 3.4, 21.81], [-1.6, 6.79, 23.38], [-3.2, 5.67, 23.4], [-3.21, 4.52, 24.99], [-1.6, 7.92, 24.95], [-1.58, 6.75, 26.49], [-3.21, 5.73, 26.59], [-3.17, 4.31, 27.82], [-4.79, 3.39, 27.98], [-4.8, 6.56, 7.73], [0.0, 1.09, 7.26], [0.0, 0.0, 8.98], [1.6, 3.43, 9.0], [-4.8, 6.79, 10.61], [0.0, 1.13, 10.6], [0.0, 0.0, 12.2], [1.6, 3.4, 12.2], [1.6, 2.26, 13.8], [0.0, 1.13, 13.8], [0.0, 0.0, 15.41], [1.6, 3.4, 15.41], [1.6, 2.26, 17.01], [0.0, 1.13, 17.01], [0.0, 0.0, 18.61], [1.6, 3.4, 18.61], [1.6, 2.26, 20.21], [0.0, 1.13, 20.21], [0.0, 0.0, 21.81], [1.6, 3.4, 21.81], [1.6, 2.27, 23.43], [0.0, 1.14, 23.42], [0.01, 0.02, 25.03], [1.61, 3.41, 25.04], [1.6, 2.34, 26.7], [0.01, 1.18, 26.64], [-6.29, 4.61, 28.27], [1.65, 3.44, 28.4], [-1.6, 2.03, 7.73], [0.0, 5.61, 7.26], [0.0, 4.53, 8.98], [-1.6, 3.43, 9.0], [-1.6, 2.26, 10.61], [0.0, 5.66, 10.6], [0.0, 4.53, 12.2], [-1.6, 3.4, 12.2], [-1.6, 2.26, 13.8], [0.0, 5.66, 13.8], [0.0, 4.53, 15.41], [-1.6, 3.4, 15.41], [-1.6, 2.26, 17.01], [0.0, 5.66, 17.01], [0.0, 4.53, 18.61], [-1.6, 3.4, 18.61], [-1.6, 2.26, 20.21], [0.0, 5.66, 20.21], [0.0, 4.53, 21.81], [-1.6, 3.4, 21.81], [-1.61, 2.26, 23.41], [-0.0, 5.65, 23.42], [-0.01, 4.51, 25.03], [-1.61, 3.39, 25.02], [-1.63, 2.21, 26.6], [-0.01, 5.61, 26.63], [-0.12, 4.54, 28.34], [-1.64, 3.29, 28.26], [2.37, 3.33, 48.74], [-2.42, 2.91, 48.76], [-1.63, 7.61, 47.84], [1.57, 5.38, 47.56], [-1.77, 4.02, 47.57], [-4.7, 6.73, 47.58], [-3.24, 5.37, 47.72], [-0.04, 3.06, 47.57], [-2.45, 3.22, 46.09], [-0.73, 5.47, 46.38], [-4.05, 7.5, 46.08], [-5.7, 5.22, 46.34], [-0.04, 3.11, 44.8], [-3.26, 5.38, 44.8], [-3.2, 8.83, 44.85], [-0.1, 6.5, 44.84], [1.57, 5.34, 44.85], [-1.65, 7.57, 44.81], [-4.05, 7.59, 43.41], [-5.64, 5.33, 43.44], [-2.45, 3.06, 43.43], [-0.84, 5.32, 43.4], [-1.64, 7.65, 42.03], [1.56, 5.4, 42.03], [-1.64, 4.3, 42.03], [-4.84, 6.57, 42.03], [-3.23, 5.32, 42.01], [-0.05, 3.04, 42.01], [-2.45, 3.06, 40.59], [-0.84, 5.33, 40.62], [-4.05, 7.59, 40.62], [-5.64, 5.32, 40.59], [-0.04, 3.12, 39.21], [-3.25, 5.4, 39.22], [-3.24, 8.83, 39.22], [-0.04, 6.57, 39.22], [1.57, 5.32, 39.2], [-1.65, 7.56, 39.2], [-4.05, 7.59, 37.78], [-5.64, 5.33, 37.81], [-2.45, 3.06, 37.8], [-0.84, 5.32, 37.78], [-1.64, 7.65, 36.4], [1.56, 5.4, 36.4], [-1.64, 4.3, 36.4], [-4.84, 6.57, 36.4], [-3.23, 5.32, 36.38], [-0.05, 3.04, 36.39], [-2.43, 3.1, 34.94], [-0.8, 5.34, 35.02], [-4.06, 7.56, 34.96], [-5.67, 5.31, 34.99], [-0.03, 3.09, 33.61], [-3.29, 5.4, 33.58], [-3.24, 8.78, 33.58], [-0.04, 6.55, 33.63], [1.56, 5.34, 33.55], [-1.65, 7.56, 33.62], [-4.02, 7.62, 32.05], [-5.55, 5.3, 32.24], [-2.5, 3.03, 32.1], [-0.91, 5.32, 32.23], [-1.66, 7.58, 30.84], [1.56, 5.39, 30.9], [-1.62, 4.33, 30.86], [1.38, 1.94, 30.71], [-3.21, 5.3, 30.65], [-0.08, 3.0, 30.96], [-0.46, 5.27, 29.56], [0.44, 0.79, 29.5]], "largest_force_eV_per_A": 0.041}, "notes_on_the_results": {"warnings": ["The slab of BaSrTi₂O₆ carries a field, by which its levels are put 0.24 eV higher at the interface than in its middle. The values are less sure for that.", "In the slab of BaSrTi₂O₆, the elements' potentials have shifted from the bulk's by amounts that differ by 0.28 eV, and their mean places its edges.", "BaSrTi₂O₆'s bare levels, and so the dipole, are those of its partly filled plane, and may be far from a real surface's. So may the line-up, where the crystals hardly bond.", "In r²SCAN's narrower gaps the two crystals' bands overlap, so charge that passes between them may make the offsets too small."]}, "run_times": ["structure search with the learned potential PET-MAD and D3 (154 atoms): 670 s on 16 vCPUs (AMD EPYC).", "r²SCAN+rVV10 potentials and edges of a bulk crystal in our DFT code, 2 runs (2 to 10 atoms): 6 to 10 s each on 16 vCPUs (AMD EPYC, Intel Xeon).", "HSE06 band edges of a bulk crystal in our DFT code, 2 runs (2 to 10 atoms): 7 to 11 s each on 16 vCPUs (AMD EPYC, Intel Xeon).", "r²SCAN+rVV10 relaxation of a slab in our DFT code, 3 runs (70 to 154 atoms): 56 to 373 s each on 16 vCPUs (Intel Xeon).", "r²SCAN+rVV10 single point of a slab in our DFT code, 3 runs (70 to 154 atoms): 37 to 224 s each on 16 vCPUs (AMD EPYC, Intel Xeon)."]}